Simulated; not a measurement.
{"material": "Pnma Ir₂Si(010) on P3₁21 Te(10-10)", "family": "metals on semiconductors and insulators", "design": {"substrate": "Te", "film": "Ir2Si", "fit": 1}, "method": "One abrupt interface between two stoichiometric slabs in vacuum, at 0 K, with the film strained to the substrate. Indices are on the axes of each space group's standard setting. Each crystal was relaxed beforehand in r²SCAN+rVV10 in VASP. The learned potential PET-MAD ranked its faces and endings, and with D3 chose the arrangement, and but for magnetic metals and some other magnets set the film's thinning and inner displacements and each slab's far face, which DFT holds as they are. r²SCAN+rVV10 in our DFT code (PAW, 480 eV, dipole correction) relaxed up to 6 Å on each side of the interface, and the same atoms of each slab alone, for up to three pairs of endings. The values are those of the pair with the highest work of separation less the cost of its two cuts, which is the potential's less what the bare slabs gain in DFT. Band edges are those of the unstrained bulk crystals in HSE06, plus any spin–orbit shift from r²SCAN in VASP, lined up by the atoms' potentials in each slab's middle, and followed to the interface along any field there.", "check_against_measurements": {"summary": "The barriers were compared with published measurements on 249 pairs, whatever face was measured and with a pair's two barriers related by its measured gap, and were 0.45 eV off for electrons and 0.53 for holes (root mean square), with the largest misses on wide gaps. Their differences between two substrates under one metal beat predicting none, though for electrons only narrowly without the gaps of over 5 eV, but those between two metals on one substrate didn't: they were 0.44 eV off against 0.38, though 70% of those measured at 0.2 eV or more had the right sign. The works were compared with those of 62 pairs, mostly from liquid drops on ceramics or glass and then raised by 28% (the median by which the solid metals' calculated surface energies exceed their liquids' measured surface tensions), and were 0.76 J/m² too high on average, most of all on nitrides, SiC and diamond, and their differences were worse than predicting none (1.04 against 0.54 J/m²). The dipole is unchecked. Where two metals' barriers were calculated to differ by 0.65 eV or more, the measured difference was typically a third of that, so a ranking of metals is the calculation's, and may not hold in real contacts. The 25 electron barriers that were calculated at 0.6 eV or less, with 1.5 eV or more for holes, were 0.5 eV too low on average. About a fifth of the library was added after this comparison: most of its magnets, ordered alloys and semimetals, every crystal of over 24 atoms, and those with Pr, Nd or a noble gas. Eleven electron barriers with those metals, seven of them Cr's, were then 0.77 eV off, or 0.43 without Cr on BN, which was 2.2 eV too low. Three more were stopped unfinished.", "properties": {"electron barrier": {"bar": "missed, with an error in a change of substrate of 0.63 eV, against a bar of 0.40 and 1.31 for predicting no change", "least_change_taken_as_resolved": "0.65 eV"}, "hole barrier": {"bar": "missed, with an error in a change of substrate of 0.80 eV, against a bar of 0.40 and 1.71 for predicting no change", "least_change_taken_as_resolved": "0.8 eV"}}, "failed": {"a barrier's change between two metals on one substrate": "an error of 0.44 eV, against a bar of 0.40 and 0.38 for predicting no change", "work of separation": "an error in a change of 1.04 J/m², against a bar of 0.45 and 0.54 for predicting no change"}}, "known_limit": "Against measurements of liquid metals on crystals with a gap, this method's works of separation did worse than predicting no change. They are those of ideal, clean faces, and can be many times the measured ones, above all on diamond, SiC and nitrides.", "warnings": ["Nothing tests how far the two crystals would react in time, or whether this interface could be grown. Other faces, endings or oxygen contents can give very different values."], "caution": "Some of these results are doubtful; see the notes after them.", "substrate": {"formula": "Te", "space_group": "P3_121", "lattice_lengths_A": [4.467, 4.467, 5.95], "face": "(10-10)", "cells_in_the_ending": 1, "outer_planes_before_relaxing": "Te, Te at 1.0 Å, Te at 2.1 Å", "hse06_gap_eV": 0.41, "r2scan_rvv10_gap_without_spin_orbit_coupling_eV": 0.34, "spin_orbit_coupling_included": true, "bare_ionisation_energy_eV": 4.7, "bare_electron_affinity_eV": 4.29}, "film": {"formula": "Ir2Si", "space_group": "Pnma", "lattice_lengths_A": [5.265, 3.976, 7.646], "face": "(010)", "cells_in_the_ending": 1, "outer_planes_before_relaxing": "Ir₄Si₂, Ir₄Si₂ at 2.0 Å", "on_the_relaxed_bare_face": "each element's outermost atom lies at a depth of 0.0 Å for Si and 0.1 Å for Ir", "note": "The lattice lengths are the unstrained crystal's, and the bare levels the strained film's.", "bare_work_function_eV": 5.26}, "fit": "2 cells of Ir₂Si(010) on 3 of Te(10-10), with [001] along [1-21-3], in 79.7 Å² and 126 atoms; the film is strained by +3.2% and −4.0% in the plane and +0.9% along its normal", "values": {"electron_barrier_eV": 0.39, "hole_barrier_eV": 0.02, "work_of_separation_J_per_m2": 2.02, "shortest_distance_across_A": 2.61, "interface_dipole_eV": 0.58}, "standard_errors": {}, "definitions": {"electron_barrier_eV": "The substrate's conduction edge less the Fermi level.", "hole_barrier_eV": "The Fermi level less the substrate's valence edge.", "work_of_separation_J_per_m2": "The energy to part the interface into two relaxed slabs, with the film still strained.", "shortest_distance_across_A": "The shortest distance between an atom of the substrate and one of the film.", "interface_dipole_eV": "How far joining raises the film's levels against the substrate's, from where a common vacuum level puts them."}, "search": ["the learned potential PET-MAD, with D3's dispersion, relaxed 32 placings, and has a work of separation of 2.03 J/m² for this one", "Te ends, before relaxing and in one cell of its face, in Te, Te at 1.0 Å, Te at 2.1 Å", "Ir₂Si ends, before relaxing and in one cell of its face, in Ir₄Si₂, Ir₄Si₂ at 2.0 Å"], "other_endings": [], "bonding": "shortest distance across 2.61 Å (Ir–Te, the film's atom first); contacts within 1.17 times their covalent radii and 0.7 Å of both atoms' shortest: Ir–Te 15.1 per nm² at 2.61–3.04 Å, Si–Te 2.5 per nm² at 2.78–2.88 Å", "structure": {"cell_A": [[4.467, 5.95, 0.0], [-8.933, 5.95, 0.0], [0.0, 0.0, 48.0]], "symbols": "Te Te Te Te Te Te Te Te Te Te Te Te Te Te Te Te Te Te Te Te Te Te Te Te Te Te Te Te Te Te Te Te Te Te Te Te Te Te Te Te Te Te Te Te Te Te Te Te Te Te Te Te Te Te Ir Ir Ir Ir Si Si Ir Ir Ir Ir Si Si Ir Ir Ir Ir Si Si Ir Ir Ir Ir Si Si Ir Ir Ir Ir Si Si Ir Ir Ir Ir Si Si Ir Ir Ir Ir Si Si Ir Ir Ir Ir Si Si Ir Ir Ir Ir Si Si Ir Ir Ir Ir Si Si Ir Ir Ir Ir Si Si Ir Ir Ir Ir Si Si", "substrate_atoms": 54, "positions_from_the_learned_potential_A": [[-1.72, 5.84, 7.21], [-3.4, 7.85, 8.12], [-1.65, 9.83, 9.23], [-3.89, 5.94, 11.13], [-1.18, 7.93, 12.14], [-3.87, 9.92, 13.17], [-1.64, 5.95, 14.98], [-3.42, 7.93, 16.01], [-1.64, 9.92, 17.03], [-3.87, 5.95, 18.85], [-1.18, 7.93, 19.88], [-3.87, 9.92, 20.9], [-1.64, 5.95, 22.72], [-3.42, 7.93, 23.74], [-1.65, 9.93, 24.77], [-4.36, 6.23, 26.67], [-1.38, 7.95, 27.95], [-4.3, 10.12, 28.57], [-6.18, 5.84, 7.21], [1.07, 1.9, 8.12], [2.82, 3.88, 9.23], [-8.36, 5.94, 11.13], [-5.65, 7.93, 12.14], [0.59, 3.97, 13.17], [-6.11, 5.95, 14.98], [1.05, 1.98, 16.01], [2.83, 3.97, 17.03], [-8.34, 5.95, 18.85], [-5.65, 7.93, 19.88], [0.59, 3.97, 20.9], [-6.11, 5.95, 22.72], [1.05, 1.98, 23.74], [2.82, 4.06, 24.88], [-8.71, 6.11, 26.35], [-6.32, 6.99, 28.56], [0.09, 3.84, 28.38], [2.75, 5.84, 7.21], [1.07, 7.85, 8.12], [-1.65, 3.88, 9.23], [0.57, 5.94, 11.13], [-1.18, 1.98, 12.14], [-3.87, 3.97, 13.17], [2.83, 5.95, 14.98], [1.05, 7.93, 16.01], [-1.64, 3.97, 17.03], [0.59, 5.95, 18.85], [-1.18, 1.98, 19.88], [-3.87, 3.97, 20.9], [2.83, 5.95, 22.72], [1.05, 7.93, 23.74], [-1.71, 3.99, 24.8], [0.26, 6.08, 26.63], [-1.62, 1.1, 28.86], [-3.68, 3.86, 28.44], [-0.35, 6.3, 40.68], [1.45, 4.22, 40.63], [-2.62, 4.44, 40.69], [2.46, 6.9, 40.67], [0.11, 8.64, 40.75], [-0.63, 3.05, 40.79], [-2.83, 2.62, 38.69], [-4.67, 4.63, 38.72], [-0.58, 4.36, 38.69], [-1.19, 8.03, 38.71], [1.11, 6.19, 38.76], [-2.48, 5.87, 38.76], [-0.39, 6.32, 36.74], [1.41, 4.27, 36.74], [-2.68, 4.52, 36.72], [2.47, 6.85, 36.72], [0.14, 8.66, 36.71], [-0.75, 2.99, 36.72], [-2.85, 2.58, 34.72], [-4.65, 4.64, 34.74], [-0.55, 4.38, 34.73], [-1.24, 8.03, 34.75], [1.14, 6.17, 34.74], [-2.44, 5.9, 34.75], [-0.41, 6.31, 32.83], [1.41, 4.26, 32.71], [-2.72, 4.5, 32.76], [2.51, 6.82, 32.75], [0.05, 8.66, 32.63], [-0.81, 3.03, 32.66], [-2.81, 2.57, 30.71], [-4.78, 4.39, 30.74], [-0.78, 4.64, 30.7], [-1.14, 7.55, 30.51], [1.04, 6.16, 30.87], [-2.84, 5.86, 30.71], [-4.81, 9.28, 40.68], [-3.02, 7.19, 40.63], [-7.08, 7.41, 40.69], [-2.01, 9.88, 40.67], [-4.36, 11.61, 40.75], [-5.1, 6.02, 40.79], [-7.3, 5.6, 38.69], [-0.2, 1.66, 38.72], [-5.04, 7.34, 38.69], [3.28, 5.05, 38.71], [-3.35, 9.16, 38.76], [1.99, 2.9, 38.76], [-4.86, 9.29, 36.74], [-3.06, 7.24, 36.74], [-7.14, 7.49, 36.72], [-2.0, 9.82, 36.72], [-4.33, 11.64, 36.71], [-5.22, 5.96, 36.72], [-7.33, 5.59, 34.77], [-0.18, 1.66, 34.73], [-5.01, 7.39, 34.73], [3.26, 4.99, 34.68], [-3.39, 9.18, 34.76], [1.98, 2.92, 34.71], [-4.85, 9.28, 32.63], [-3.01, 7.23, 32.75], [-7.1, 7.44, 32.78], [-2.09, 9.9, 32.78], [-4.3, 11.66, 32.52], [-5.19, 5.94, 32.74], [-7.27, 5.35, 30.44], [0.01, 1.9, 30.75], [-4.94, 7.24, 30.78], [3.17, 5.07, 30.61], [-3.11, 8.9, 30.8], [2.17, 2.93, 30.76]], "relaxed_positions_A": [[-1.72, 5.84, 7.21], [-3.4, 7.85, 8.12], [-1.65, 9.83, 9.23], [-3.89, 5.94, 11.13], [-1.18, 7.93, 12.14], [-3.87, 9.92, 13.17], [-1.64, 5.95, 14.98], [-3.42, 7.93, 16.01], [-1.64, 9.92, 17.03], [-3.87, 5.95, 18.85], [-1.18, 7.93, 19.88], [-3.87, 9.92, 20.9], [-1.64, 5.95, 22.72], [-3.42, 7.93, 23.74], [-1.64, 9.93, 24.7], [-4.23, 6.14, 26.73], [-1.49, 7.96, 27.94], [-4.25, 10.25, 28.55], [-6.18, 5.84, 7.21], [1.07, 1.9, 8.12], [2.82, 3.88, 9.23], [-8.36, 5.94, 11.13], [-5.65, 7.93, 12.14], [0.59, 3.97, 13.17], [-6.11, 5.95, 14.98], [1.05, 1.98, 16.01], [2.83, 3.97, 17.03], [-8.34, 5.95, 18.85], [-5.65, 7.93, 19.88], [0.59, 3.97, 20.9], [-6.11, 5.95, 22.72], [1.05, 1.98, 23.74], [2.95, 4.28, 24.94], [-8.56, 6.41, 26.07], [-6.25, 7.06, 28.55], [0.07, 3.87, 28.34], [2.75, 5.84, 7.21], [1.07, 7.85, 8.12], [-1.65, 3.88, 9.23], [0.57, 5.94, 11.13], [-1.18, 1.98, 12.14], [-3.87, 3.97, 13.17], [2.83, 5.95, 14.98], [1.05, 7.93, 16.01], [-1.64, 3.97, 17.03], [0.59, 5.95, 18.85], [-1.18, 1.98, 19.88], [-3.87, 3.97, 20.9], [2.83, 5.95, 22.72], [1.05, 7.93, 23.74], [-1.69, 4.03, 24.76], [0.3, 6.19, 26.67], [-1.58, 1.14, 28.84], [-3.73, 3.82, 28.39], [-0.36, 6.28, 40.67], [1.44, 4.19, 40.63], [-2.63, 4.42, 40.69], [2.45, 6.88, 40.67], [0.1, 8.62, 40.75], [-0.64, 3.02, 40.79], [-2.84, 2.6, 38.69], [-4.67, 4.61, 38.72], [-0.58, 4.34, 38.68], [-1.19, 8.01, 38.71], [1.11, 6.17, 38.76], [-2.49, 5.85, 38.75], [-0.4, 6.3, 36.74], [1.4, 4.25, 36.74], [-2.69, 4.5, 36.72], [2.46, 6.82, 36.72], [0.13, 8.64, 36.71], [-0.76, 2.97, 36.71], [-2.86, 2.56, 34.72], [-4.64, 4.64, 34.73], [-0.55, 4.37, 34.7], [-1.27, 8.0, 34.75], [1.13, 6.15, 34.73], [-2.44, 5.87, 34.74], [-0.42, 6.32, 32.82], [1.36, 4.24, 32.68], [-2.72, 4.45, 32.73], [2.51, 6.81, 32.77], [0.05, 8.66, 32.64], [-0.83, 3.01, 32.61], [-2.8, 2.55, 30.71], [-4.75, 4.42, 30.71], [-0.8, 4.7, 30.66], [-1.17, 7.6, 30.55], [1.04, 6.17, 30.86], [-2.85, 5.89, 30.7], [-4.82, 9.25, 40.67], [-3.03, 7.17, 40.63], [-7.09, 7.39, 40.69], [-2.02, 9.85, 40.67], [-4.37, 11.59, 40.75], [-5.1, 6.0, 40.79], [-7.31, 5.58, 38.69], [-0.21, 1.64, 38.72], [-5.05, 7.31, 38.68], [3.27, 5.03, 38.71], [-3.36, 9.14, 38.76], [1.98, 2.87, 38.75], [-4.87, 9.27, 36.74], [-3.06, 7.22, 36.74], [-7.15, 7.47, 36.72], [-2.01, 9.8, 36.72], [-4.33, 11.62, 36.71], [-5.22, 5.94, 36.71], [-7.35, 5.54, 34.72], [-0.17, 1.66, 34.72], [-5.03, 7.38, 34.74], [3.22, 4.96, 34.7], [-3.38, 9.14, 34.73], [1.98, 2.91, 34.69], [-4.84, 9.31, 32.63], [-3.06, 7.18, 32.77], [-7.11, 7.43, 32.76], [-2.06, 9.85, 32.71], [-4.3, 11.68, 32.52], [-5.24, 5.93, 32.75], [-7.27, 5.45, 30.47], [0.07, 1.95, 30.7], [-4.96, 7.27, 30.8], [3.18, 5.11, 30.61], [-3.16, 8.93, 30.75], [2.23, 2.97, 30.78]], "largest_force_eV_per_A": 0.056}, "notes_on_the_results": {"warnings": ["The joined cell has rearranged, moving an atom of Te in Te by 1.5 Å, and another search could end elsewhere."]}, "run_times": ["structure search with the learned potential PET-MAD and D3 (126 atoms): 264 s on 16 vCPUs (AMD EPYC).", "r²SCAN+rVV10 potentials and edges of a bulk crystal in our DFT code (3 atoms): 4 s on 16 vCPUs (AMD EPYC).", "HSE06 band edges of a bulk crystal in our DFT code (3 atoms): 7 s on 16 vCPUs (AMD EPYC).", "r²SCAN+rVV10 relaxation of a slab in our DFT code, 3 runs (54 to 126 atoms): 77 to 954 s each on 16 vCPUs (AMD EPYC, Intel Xeon).", "r²SCAN+rVV10 single point of a slab in our DFT code, 3 runs (54 to 126 atoms): 71 to 393 s each on 16 vCPUs (AMD EPYC, Intel Xeon)."]}